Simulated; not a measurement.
{"formula": "K7NbP4", "space_group": "Pmn2_1", "property": "effective masses", "method": {"name": "r²SCAN+rVV10 without spin–orbit coupling or phonons, as the bare bands' conductivity masses, averaged over each edge's carriers at 300 K", "program": "The DFT code and BoltzTraP2 26.3.1"}, "notes": ["A carrier's mass is the harmonic mean over directions.", "The distance to the next band is the least at one k-point, among the states within 0.1 eV of the edge.", "Coordinates of k are in the reciprocal axes of the conventional cell.", "The remaining notes are on the crystal's structure and ground state.", "The gap in r²SCAN+rVV10 is typically 20 to 30% too narrow, by our tests."], "caution": "Some of these results are doubtful; see the notes after them.", "structure": {"cell": {"a": 9.914, "b": 8.924, "c": 8.06}, "sites": [["K", "2a", 0, 0.0413, 0], ["K", "2a", 0, 0.3434, 0.206], ["K", "2a", 0, 0.9097, 0.4717], ["K", "4b", 0.2089, 0.5354, 0.4921], ["K", "4b", 0.2141, 0.1669, 0.6624], ["Nb", "2a", 0, 0.6781, 0.8679], ["P", "2a", 0, 0.4162, 0.7902], ["P", "2a", 0, 0.6862, 0.1651], ["P", "4b", 0.2031, 0.8095, 0.7733]], "relaxed_in": "r²SCAN+rVV10", "starting_structure": "a guess, made by putting other elements into another crystal's structure, and relaxing or resizing it with learned potentials"}, "values": {"electron_mass_mₑ": 3.7, "electron_masses_by_direction_mₑ": {"along c": 2.4, "along b": 4.7, "along a": 5.3}, "electron_density_of_states_mass_mₑ": 6.6, "effective_density_of_conduction_states_at_300_K_per_cm3": 4.2e+20, "conduction_bottom_at": "zone-boundary point k = (0.5, 0.5, 0.5)", "distance_to_the_next_conduction_band_eV": 0.0, "hole_mass_mₑ": 5.3, "hole_masses_by_direction_mₑ": {"along a": 2.8, "along b": 7.0, "along c": 16}, "hole_density_of_states_mass_mₑ": 5.9, "effective_density_of_valence_states_at_300_K_per_cm3": 3.6e+20, "valence_top_at": "zone-boundary point k = (0, 0.5, 0)", "distance_to_the_next_valence_band_eV": 0.0}, "ground_state": {"method": "r²SCAN+rVV10", "program": "dft", "energy_above_hull_meV_per_atom": 0, "magnetic_order": "none"}, "notes_on_the_results": {"notes": ["Two bands meet at the conduction bottom, to within 5 meV.", "HSE06 puts the conduction bottom near k = (0, 0.5, 0.33), so the electrons' masses may differ from these."], "on_the_method": {"known_error": "We have no test on bands as narrow as its electrons' and holes', whose masses depend strongly on the functional, and whose real carriers often hop as small polarons."}}, "run_times": {"this_property": ["r²SCAN+rVV10 single point with band energies, 6 runs (24 atoms, 3×3×3 k-mesh): from 15 s (bands at 20 k-points) to 2.1 min (bands at 320 k-points) on 16 vCPUs (Intel Xeon), summing to 7.2 min.", "r²SCAN+rVV10 single point with band energies (24 atoms, 3×3×3 k-mesh, bands at 1 k-point): 41 s on 4 vCPUs (Intel Xeon).", "BoltzTraP2, band interpolation and Boltzmann transport (24 atoms, 12 bands, 393 irreducible k-points): 6 s on 4 vCPUs (AMD EPYC).", "Together these used 2.0 vCPU-hours."]}}